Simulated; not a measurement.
{"series": "Ir clusters on bare RuAl(110)", "what_changes": "the number of atoms", "about": "These values are gathered from the members' own records, and the series may have further members that aren't given here. A pair of members is compared in the methods that have both. The methods disagree on it if two put it in opposite orders, each by more than any stated margin, and it's otherwise too close to tell if one is within that margin. Signs are counted likewise. A percentage is null where the mean size is within the margin. Agreement between methods doesn't show that they're right.", "quantities": [{"quantity": "heaped less flat, for the whole cluster (positive if flat is lower), in eV", "methods_and_checks": ["Slab DFT in our DFT code, on the lowest flat and heaped clusters that a search with learned potentials and DFT found. Each semilocal method relaxed those, and any hybrid's or VASP's values are single points. A positive binding is a gain. One that breaks or much stretches a bond of the slab counts as reacted, and is used only where no other was found, or where most clusters react. A cluster is heaped if an atom sits on top of others, or stands over 1.2 Å above one and clearly further from the slab, so an upright one counts. Any other is called flat, and can be tilted, puckered or even three-dimensional. Either may be a saddle. This method missed our own marks against measurements. In r²SCAN+rVV10, dimers' binding on metals had a median error of 47% (0.09 eV; always guessing the measured median gives 34%), too strong in 6 of 14, with the right sign in 10 of 11 changes over 0.1 eV. Lone atoms' binding, nearly all on metals, had a median error of 26% (0.53 eV; always guessing the measured median gives 15%), too strong in 21 of 26, with the right sign in 48 of 62 changes over 0.1 eV. Whether the flat cluster of six is the lower gave the observed wetting in 50 of 59 pairs, and wrongly said 'wets' in 9 and 'does not wet' in 0, while guessing that metals alone are wetted gets 50. No nitride, silica or passivated face was among these. The search can miss a form's lowest cluster, and the slab, its mesh or a sheet's cell can be too small. A search of twice the effort from another seed, on 25 random pairs whose surface mostly stays intact, ended over 0.1 eV lower for 8 of 129 structures and as much higher for 1 (by at most 1.2 eV, or 11% of that one's binding against free atoms). It found 6 forms that the first hadn't, and missed 3. With a denser mesh (and a metal one layer thicker) or a wider sheet, the binding per atom of 12 clusters of four against free atoms moved by at most 0.09 eV (2%). Heaped less flat moved by at most 0.11 eV (10% of its mean size), but for one case whose new search missed the lowest heap, by 2.0 eV."], "members": [{"member": "2 atoms", "note": "Its own record lists doubts.", "PBEsol": 3.43, "r²SCAN+rVV10": 3.29, "RPBE": 2.79}, {"member": "3 atoms", "note": "Its own record lists doubts.", "PBEsol": 1.71, "r²SCAN+rVV10": 1.66, "RPBE": 1.26}, {"member": "4 atoms", "note": "Its own record lists doubts.", "PBEsol": 1.36, "r²SCAN+rVV10": 1.4, "RPBE": 1.14}, {"member": "5 atoms", "note": "Its own record lists doubts.", "PBEsol": 1.01, "r²SCAN+rVV10": 1.16, "RPBE": 0.86}, {"member": "6 atoms", "note": "Its own record lists doubts.", "PBEsol": 1.12, "r²SCAN+rVV10": 1.29, "RPBE": 1.15}], "agreement": {"margin": 0.05, "all methods": {"on_each_member's_sign": {"agree": 5, "disagree": 0}, "on_each_pair's_order": {"agree": 9, "disagree": 0, "too_close_to_tell": 1}}, "r²SCAN+rVV10 against PBEsol": {"on_each_member's_sign": {"agree": 5, "disagree": 0}, "on_each_pair's_order": {"agree": 10, "disagree": 0}, "mean_difference": 0.034, "mean_absolute_difference_as_percent_of_the_mean_size": 6.4, "mean_absolute_difference_in_changes_between_members_as_percent_of_their_mean_size": 15.1}, "RPBE against PBEsol": {"on_each_member's_sign": {"agree": 5, "disagree": 0}, "on_each_pair's_order": {"agree": 9, "disagree": 0, "too_close_to_tell": 1}, "mean_difference": -0.286, "mean_absolute_difference_as_percent_of_the_mean_size": 17.3, "mean_absolute_difference_in_changes_between_members_as_percent_of_their_mean_size": 30.2}}}, {"quantity": "binding of the last atom, against a lone adatom, in eV", "methods_and_checks": ["Slab DFT in our DFT code, on the lowest flat and heaped clusters that a search with learned potentials and DFT found. Each semilocal method relaxed those, and any hybrid's or VASP's values are single points. A positive binding is a gain. One that breaks or much stretches a bond of the slab counts as reacted, and is used only where no other was found, or where most clusters react. A cluster is heaped if an atom sits on top of others, or stands over 1.2 Å above one and clearly further from the slab, so an upright one counts. Any other is called flat, and can be tilted, puckered or even three-dimensional. Either may be a saddle. This method missed our own marks against measurements. In r²SCAN+rVV10, dimers' binding on metals had a median error of 47% (0.09 eV; always guessing the measured median gives 34%), too strong in 6 of 14, with the right sign in 10 of 11 changes over 0.1 eV. Lone atoms' binding, nearly all on metals, had a median error of 26% (0.53 eV; always guessing the measured median gives 15%), too strong in 21 of 26, with the right sign in 48 of 62 changes over 0.1 eV. Whether the flat cluster of six is the lower gave the observed wetting in 50 of 59 pairs, and wrongly said 'wets' in 9 and 'does not wet' in 0, while guessing that metals alone are wetted gets 50. No nitride, silica or passivated face was among these. The search can miss a form's lowest cluster, and the slab, its mesh or a sheet's cell can be too small. A search of twice the effort from another seed, on 25 random pairs whose surface mostly stays intact, ended over 0.1 eV lower for 8 of 129 structures and as much higher for 1 (by at most 1.2 eV, or 11% of that one's binding against free atoms). It found 6 forms that the first hadn't, and missed 3. With a denser mesh (and a metal one layer thicker) or a wider sheet, the binding per atom of 12 clusters of four against free atoms moved by at most 0.09 eV (2%). Heaped less flat moved by at most 0.11 eV (10% of its mean size), but for one case whose new search missed the lowest heap, by 2.0 eV."], "members": [{"member": "2 atoms", "note": "Its own record lists doubts.", "PBEsol": 0.77, "r²SCAN+rVV10": 0.84, "RPBE": 0.79}, {"member": "3 atoms", "note": "Its own record lists doubts.", "PBEsol": 0.61, "r²SCAN+rVV10": 0.59, "RPBE": 0.47}, {"member": "4 atoms", "note": "Its own record lists doubts.", "PBEsol": 0.7, "r²SCAN+rVV10": 0.78, "RPBE": 0.63}, {"member": "5 atoms", "note": "Its own record lists doubts.", "PBEsol": 0.94, "r²SCAN+rVV10": 1.05, "RPBE": 0.85}, {"member": "6 atoms", "note": "Its own record lists doubts.", "PBEsol": 1.18, "r²SCAN+rVV10": 1.22, "RPBE": 1.13}], "agreement": {"margin": 0.05, "all methods": {"on_each_member's_sign": {"agree": 5, "disagree": 0}, "on_each_pair's_order": {"agree": 10, "disagree": 0}}, "r²SCAN+rVV10 against PBEsol": {"on_each_member's_sign": {"agree": 5, "disagree": 0}, "on_each_pair's_order": {"agree": 10, "disagree": 0}, "mean_difference": 0.056, "mean_absolute_difference_as_percent_of_the_mean_size": 7.6, "mean_absolute_difference_in_changes_between_members_as_percent_of_their_mean_size": 21.7}, "RPBE against PBEsol": {"on_each_member's_sign": {"agree": 5, "disagree": 0}, "on_each_pair's_order": {"agree": 10, "disagree": 0}, "mean_difference": -0.066, "mean_absolute_difference_as_percent_of_the_mean_size": 8.8, "mean_absolute_difference_in_changes_between_members_as_percent_of_their_mean_size": 26.1}}}, {"quantity": "energy per atom over the bulk metal, in eV", "methods_and_checks": ["Slab DFT in our DFT code, on the lowest flat and heaped clusters that a search with learned potentials and DFT found. Each semilocal method relaxed those, and any hybrid's or VASP's values are single points. A positive binding is a gain. One that breaks or much stretches a bond of the slab counts as reacted, and is used only where no other was found, or where most clusters react. A cluster is heaped if an atom sits on top of others, or stands over 1.2 Å above one and clearly further from the slab, so an upright one counts. Any other is called flat, and can be tilted, puckered or even three-dimensional. Either may be a saddle. This method missed our own marks against measurements. In r²SCAN+rVV10, dimers' binding on metals had a median error of 47% (0.09 eV; always guessing the measured median gives 34%), too strong in 6 of 14, with the right sign in 10 of 11 changes over 0.1 eV. Lone atoms' binding, nearly all on metals, had a median error of 26% (0.53 eV; always guessing the measured median gives 15%), too strong in 21 of 26, with the right sign in 48 of 62 changes over 0.1 eV. Whether the flat cluster of six is the lower gave the observed wetting in 50 of 59 pairs, and wrongly said 'wets' in 9 and 'does not wet' in 0, while guessing that metals alone are wetted gets 50. No nitride, silica or passivated face was among these. The search can miss a form's lowest cluster, and the slab, its mesh or a sheet's cell can be too small. A search of twice the effort from another seed, on 25 random pairs whose surface mostly stays intact, ended over 0.1 eV lower for 8 of 129 structures and as much higher for 1 (by at most 1.2 eV, or 11% of that one's binding against free atoms). It found 6 forms that the first hadn't, and missed 3. With a denser mesh (and a metal one layer thicker) or a wider sheet, the binding per atom of 12 clusters of four against free atoms moved by at most 0.09 eV (2%). Heaped less flat moved by at most 0.11 eV (10% of its mean size), but for one case whose new search missed the lowest heap, by 2.0 eV."], "members": [{"member": "2 atoms", "note": "Its own record lists doubts.", "PBEsol": 1.1, "r²SCAN+rVV10": 1.1, "RPBE": 0.82}, {"member": "3 atoms", "note": "Its own record lists doubts.", "PBEsol": 1.03, "r²SCAN+rVV10": 1.04, "RPBE": 0.8}, {"member": "4 atoms", "note": "Its own record lists doubts.", "PBEsol": 0.97, "r²SCAN+rVV10": 0.96, "RPBE": 0.74}, {"member": "5 atoms", "note": "Its own record lists doubts.", "PBEsol": 0.88, "r²SCAN+rVV10": 0.86, "RPBE": 0.67}, {"member": "6 atoms", "note": "Its own record lists doubts.", "PBEsol": 0.79, "r²SCAN+rVV10": 0.77, "RPBE": 0.57}], "agreement": {"margin": 0.04, "all methods": {"on_each_member's_sign": {"agree": 5, "disagree": 0}, "on_each_pair's_order": {"agree": 9, "disagree": 0, "too_close_to_tell": 1}}, "r²SCAN+rVV10 against PBEsol": {"on_each_member's_sign": {"agree": 5, "disagree": 0}, "on_each_pair's_order": {"agree": 10, "disagree": 0}, "mean_difference": -0.008, "mean_absolute_difference_as_percent_of_the_mean_size": 1.3, "mean_absolute_difference_in_changes_between_members_as_percent_of_their_mean_size": 10.4}, "RPBE against PBEsol": {"on_each_member's_sign": {"agree": 5, "disagree": 0}, "on_each_pair's_order": {"agree": 9, "disagree": 0, "too_close_to_tell": 1}, "mean_difference": -0.234, "mean_absolute_difference_as_percent_of_the_mean_size": 24.5, "mean_absolute_difference_in_changes_between_members_as_percent_of_their_mean_size": 19.5}}}]}